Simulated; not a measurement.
{"material": "Pnma PdSi(111) on I-43d Th₃Sb₄(110)", "family": "metals on semiconductors and insulators", "design": {"substrate": "Th3Sb4", "film": "PdSi", "fit": 1}, "method": "One abrupt interface between two stoichiometric slabs in vacuum, at 0 K, with the film strained to the substrate. Indices are on the axes of each space group's standard setting. Each crystal was relaxed beforehand in r²SCAN+rVV10 in VASP. The learned potential PET-MAD ranked its faces and endings, and with D3 chose the arrangement, and but for magnetic metals and some other magnets set the film's thinning and inner displacements and each slab's far face, which DFT holds as they are. r²SCAN+rVV10 in our DFT code (PAW, 480 eV, dipole correction) relaxed up to 6 Å on each side of the interface, and the same atoms of each slab alone, for up to three pairs of endings. The values are those of the pair with the highest work of separation less the cost of its two cuts, which is the potential's less what the bare slabs gain in DFT. Band edges are those of the unstrained bulk crystals in HSE06, plus any spin–orbit shift from r²SCAN in VASP, lined up by the atoms' potentials in each slab's middle, and followed to the interface along any field there.", "check_against_measurements": {"summary": "The barriers were compared with published measurements on 249 pairs, whatever face was measured and with a pair's two barriers related by its measured gap, and were 0.45 eV off for electrons and 0.53 for holes (root mean square), with the largest misses on wide gaps. Their differences between two substrates under one metal beat predicting none, though for electrons only narrowly without the gaps of over 5 eV, but those between two metals on one substrate didn't: they were 0.44 eV off against 0.38, though 70% of those measured at 0.2 eV or more had the right sign. The works were compared with those of 62 pairs, mostly from liquid drops on ceramics or glass and then raised by 28% (the median by which the solid metals' calculated surface energies exceed their liquids' measured surface tensions), and were 0.76 J/m² too high on average, most of all on nitrides, SiC and diamond, and their differences were worse than predicting none (1.04 against 0.54 J/m²). The dipole is unchecked. Where two metals' barriers were calculated to differ by 0.65 eV or more, the measured difference was typically a third of that, so a ranking of metals is the calculation's, and may not hold in real contacts. The 25 electron barriers that were calculated at 0.6 eV or less, with 1.5 eV or more for holes, were 0.5 eV too low on average. About a fifth of the library was added after this comparison: most of its magnets, ordered alloys and semimetals, every crystal of over 24 atoms, and those with Pr, Nd or a noble gas. Eleven electron barriers with those metals, seven of them Cr's, were then 0.77 eV off, or 0.43 without Cr on BN, which was 2.2 eV too low. Three more were stopped unfinished.", "properties": {"electron barrier": {"bar": "missed, with an error in a change of substrate of 0.63 eV, against a bar of 0.40 and 1.31 for predicting no change", "least_change_taken_as_resolved": "0.65 eV"}, "hole barrier": {"bar": "missed, with an error in a change of substrate of 0.80 eV, against a bar of 0.40 and 1.71 for predicting no change", "least_change_taken_as_resolved": "0.8 eV"}}, "failed": {"a barrier's change between two metals on one substrate": "an error of 0.44 eV, against a bar of 0.40 and 0.38 for predicting no change", "work of separation": "an error in a change of 1.04 J/m², against a bar of 0.45 and 0.54 for predicting no change"}}, "known_limit": "Against measurements of liquid metals on crystals with a gap, this method's works of separation did worse than predicting no change. They are those of ideal, clean faces, and can be many times the measured ones, above all on diamond, SiC and nitrides.", "warnings": ["Nothing tests how far the two crystals would react in time, or whether this interface could be grown. Other faces, endings or oxygen contents can give very different values."], "caution": "Some of these results are doubtful; see the notes after them.", "substrate": {"formula": "Th3Sb4", "space_group": "I-43d", "lattice_lengths_A": [9.432, 9.432, 9.432], "face": "(110)", "cells_in_the_ending": 1, "outer_planes_before_relaxing": "Sb, ThSb at 0.9 Å, Th at 1.7 Å, ThSb at 2.4 Å (the cut goes through a plane of Sb₂, and leaves it partly filled, with Sb)", "on_the_relaxed_bare_face": "each element's outermost atom lies at a depth of 0.0 Å for Sb and 1.0 Å for Th", "hse06_gap_eV": 0.14, "r2scan_rvv10_gap_without_spin_orbit_coupling_eV": 0.24, "spin_orbit_coupling_included": true, "bare_ionisation_energy_eV": 4.6, "bare_electron_affinity_eV": 4.47}, "film": {"formula": "PdSi", "space_group": "Pnma", "lattice_lengths_A": [5.599, 3.411, 6.148], "face": "(111)", "cells_in_the_ending": 1, "outer_planes_before_relaxing": "Pd₂, PdSi at 1.2 Å, PdSi₂ at 1.5 Å, Si at 1.8 Å", "on_the_relaxed_bare_face": "each element's outermost atom lies at a depth of 0.0 Å for Pd and 0.7 Å for Si", "note": "The lattice lengths are the unstrained crystal's, and the bare levels the strained film's.", "bare_work_function_eV": 4.47}, "fit": "3 cells of PdSi(111) on 2 of Th₃Sb₄(110), with [10-1] along [1-1-1], in 125.8 Å² and 218 atoms; the film is strained by −1.6% and −4.5% in the plane and +2.9% along its normal", "values": {"electron_barrier_eV": -0.1, "hole_barrier_eV": 0.24, "work_of_separation_J_per_m2": 1.9, "shortest_distance_across_A": 2.65, "interface_dipole_eV": 0.11}, "standard_errors": {"electron_barrier_eV": 0.2, "hole_barrier_eV": 0.2, "interface_dipole_eV": 0.2}, "definitions": {"electron_barrier_eV": "The substrate's conduction edge less the Fermi level.", "hole_barrier_eV": "The Fermi level less the substrate's valence edge.", "work_of_separation_J_per_m2": "The energy to part the interface into two relaxed slabs, with the film still strained.", "shortest_distance_across_A": "The shortest distance between an atom of the substrate and one of the film.", "interface_dipole_eV": "How far joining raises the film's levels against the substrate's, from where a common vacuum level puts them.", "standard_errors": "Rough allowances for tied endings, a field in a slab, charge in r²SCAN's bands or a semimetal's gap on the k-mesh. They aren't statistical, and leave out the method's own error."}, "search": ["the learned potential PET-MAD, with D3's dispersion, relaxed 48 placings of 3 pairs of endings, and has a work of separation of 2.07 J/m² for this one", "Th₃Sb₄ ends, before relaxing and in one cell of its face, in Sb, ThSb at 0.9 Å, Th at 1.7 Å, ThSb at 2.4 Å (the cut goes through a plane of Sb₂, and leaves it partly filled, with Sb)", "PdSi ends, before relaxing and in one cell of its face, in Pd₂, PdSi at 1.2 Å, PdSi₂ at 1.5 Å, Si at 1.8 Å"], "other_endings": ["in the same DFT with PdSi ending in Pd, PdSi at 0.9 Å, PdSi₂ at 1.2 Å, Si at 1.6 Å (the cut goes through a plane of Pd₂, and leaves it partly filled, with Pd), which ranks 0.21 J/m² behind: electron barrier −0.12 eV, hole barrier 0.26 eV, dipole +0.50 eV and work of separation 1.57 J/m², with a bare work function of 4.84 eV for PdSi and Si–Sb nearest across (its joined cell's furthest atom, of Sb, moved 1.34 Å; less sure, for charge in r²SCAN's own bands, a negative barrier and a rearranged joined cell)", "in the same DFT with PdSi ending in PdSi, PdSi₂ at 0.4 Å, Si at 0.8 Å, Pd₂ at 1.7 Å, which ranks 0.42 J/m² behind: electron barrier −0.15 eV, hole barrier 0.28 eV, dipole +0.55 eV and work of separation 1.48 J/m², with a bare work function of 4.87 eV for PdSi and Si–Sb nearest across (its joined cell's furthest atom, of Sb, moved 0.66 Å; less sure, for charge in r²SCAN's own bands and a negative barrier)"], "bonding": "shortest distance across 2.65 Å (Pd–Sb, the film's atom first); contacts within 1.17 times their covalent radii and 0.7 Å of both atoms' shortest: Pd–Sb 7.9 per nm² at 2.65–3.02 Å, Si–Sb 2.4 per nm² at 2.73–2.82 Å, Pd–Th 8.7 per nm² at 3.00–3.70 Å, Si–Th 6.4 per nm² at 3.03–3.68 Å", "structure": {"cell_A": [[8.169, 0.0, 0.0], [2.723, 15.403, 0.0], [0.0, 0.0, 50.4]], "symbols": "Sb Th Sb Th Sb Th Sb Sb Th Sb Th Sb Th Sb Sb Th Sb Th Sb Th Sb Sb Th Sb Th Sb Th Sb Sb Th Sb Th Sb Th Sb Sb Th Sb Th Sb Th Sb Sb Th Sb Th Sb Th Sb Sb Th Sb Th Sb Th Sb Sb Th Sb Th Sb Th Sb Sb Th Sb Th Sb Th Sb Sb Th Sb Th Sb Th Sb Sb Th Sb Th Sb Th Sb Sb Th Sb Th Sb Th Sb Sb Th Sb Th Sb Th Sb Si Pd Si Si Pd Si Pd Pd Si Pd Si Si Pd Si Pd Pd Si Pd Si Si Pd Si Pd Pd Si Pd Si Si Pd Si Pd Pd Si Pd Si Si Pd Si Pd Pd Si Pd Si Si Pd Si Pd Pd Si Pd Si Si Pd Si Pd Pd Si Pd Si Si Pd Si Pd Pd Si Pd Si Si Pd Si Pd Pd Si Pd Si Si Pd Si Pd Pd Si Pd Si Si Pd Si Pd Pd Si Pd Si Si Pd Si Pd Pd Si Pd Si Si Pd Si Pd Pd Si Pd Si Si Pd Si Pd Pd Si Pd Si Si Pd Si Pd Pd", "substrate_atoms": 98, "positions_from_the_learned_potential_A": [[1.76, 0.18, 7.06], [1.97, 7.52, 8.1], [6.0, 2.66, 7.95], [6.0, 5.68, 8.87], [2.9, 4.56, 9.05], [0.72, 2.25, 9.37], [2.8, 0.01, 10.48], [6.89, 0.05, 10.43], [4.75, 2.5, 11.11], [7.29, 4.38, 11.42], [2.07, 5.74, 11.97], [1.8, 2.54, 12.6], [6.13, 7.22, 12.84], [5.88, 0.7, 13.67], [4.52, 4.55, 13.67], [7.49, 3.37, 14.5], [8.6, 6.39, 14.74], [3.4, 1.93, 15.34], [0.43, 0.62, 15.94], [3.4, 6.26, 16.17], [5.5, 3.85, 17.0], [1.42, 3.85, 17.0], [7.49, 6.26, 17.84], [4.52, 0.62, 18.07], [7.49, 1.93, 18.67], [4.52, 6.39, 19.27], [3.4, 3.37, 19.51], [8.6, 4.55, 20.34], [1.8, 0.7, 20.34], [2.04, 7.22, 21.17], [5.88, 2.54, 21.4], [6.13, 5.78, 22.01], [3.16, 4.47, 22.61], [0.68, 2.41, 22.84], [2.78, 0.0, 23.67], [6.86, 0.0, 23.67], [4.76, 2.41, 24.51], [7.2, 4.46, 24.64], [1.98, 5.75, 25.32], [1.81, 2.47, 25.99], [6.08, 7.19, 26.13], [5.85, 0.72, 26.97], [4.42, 4.6, 27.03], [7.42, 3.41, 27.62], [8.44, 6.34, 28.08], [3.4, 1.81, 28.73], [0.31, 0.89, 29.25], [3.05, 6.37, 29.4], [5.47, 4.02, 30.0], [7.21, 7.89, 7.06], [7.42, 15.23, 8.1], [3.28, 10.37, 7.95], [3.28, 13.38, 8.87], [8.34, 12.26, 9.05], [6.16, 9.95, 9.37], [8.24, 7.71, 10.48], [4.16, 7.75, 10.43], [2.03, 10.2, 11.11], [4.56, 12.08, 11.42], [7.52, 13.44, 11.97], [7.24, 10.24, 12.6], [3.4, 14.92, 12.84], [3.16, 8.4, 13.67], [9.96, 12.25, 13.67], [4.76, 11.07, 14.5], [5.88, 14.09, 14.74], [8.85, 9.63, 15.34], [5.88, 8.32, 15.94], [8.85, 13.96, 16.17], [2.78, 11.55, 17.0], [6.86, 11.55, 17.0], [4.76, 13.96, 17.84], [1.8, 8.32, 18.07], [4.76, 9.63, 18.67], [9.96, 14.09, 19.27], [8.85, 11.07, 19.51], [5.88, 12.25, 20.34], [7.24, 8.4, 20.34], [7.49, 14.92, 21.17], [3.16, 10.24, 21.4], [3.4, 13.48, 22.01], [8.6, 12.17, 22.61], [6.13, 10.11, 22.84], [8.23, 7.7, 23.67], [4.14, 7.7, 23.67], [2.04, 10.11, 24.51], [4.51, 12.16, 24.66], [7.49, 13.46, 25.35], [7.38, 10.17, 26.03], [3.43, 14.87, 26.2], [3.01, 8.42, 26.96], [9.93, 12.3, 27.12], [4.84, 10.94, 27.6], [5.88, 13.92, 28.14], [8.83, 9.63, 28.92], [5.88, 8.26, 29.2], [8.74, 14.21, 29.63], [3.07, 11.81, 29.88], [4.58, 10.86, 43.34], [4.14, 13.21, 43.0], [5.5, 5.35, 43.04], [6.27, 7.6, 43.04], [6.8, 10.11, 42.76], [2.82, 7.34, 42.58], [4.49, 8.88, 41.87], [2.88, 11.14, 41.41], [4.61, 12.76, 40.72], [5.03, 4.84, 40.45], [5.66, 7.27, 40.38], [6.27, 9.73, 40.36], [3.3, 7.0, 40.04], [2.84, 9.33, 39.9], [4.56, 10.95, 39.1], [7.41, 8.04, 38.81], [9.13, 9.66, 38.06], [5.06, 6.87, 37.81], [5.68, 9.28, 37.63], [2.67, 6.62, 37.64], [3.3, 9.02, 37.46], [2.85, 11.37, 37.21], [4.55, 13.0, 36.45], [7.41, 10.09, 36.1], [5.51, 6.6, 35.4], [5.04, 8.93, 35.14], [5.67, 11.34, 34.97], [2.64, 8.68, 34.92], [3.29, 11.09, 34.8], [7.36, 8.28, 34.48], [5.47, 4.77, 33.81], [3.77, 7.01, 33.54], [5.47, 8.64, 32.66], [5.08, 10.99, 32.53], [2.0, 8.2, 32.06], [2.75, 10.59, 32.38], [7.81, 7.98, 32.07], [7.25, 10.3, 31.66], [5.44, 6.66, 31.31], [3.8, 9.09, 30.77], [5.48, 0.6, 43.34], [5.05, 2.94, 43.0], [9.13, 10.48, 43.04], [9.9, 12.74, 43.04], [10.43, 15.24, 42.76], [6.45, 12.47, 42.58], [8.12, 14.01, 41.87], [3.79, 0.87, 41.41], [5.52, 2.49, 40.72], [8.66, 9.97, 40.45], [9.29, 12.4, 40.38], [9.9, 14.86, 40.36], [6.93, 12.14, 40.04], [6.47, 14.46, 39.9], [5.46, 0.68, 39.1], [2.87, 13.18, 38.81], [4.59, 14.79, 38.06], [8.69, 12.0, 37.81], [9.31, 14.41, 37.63], [6.3, 11.75, 37.64], [6.93, 14.16, 37.46], [3.76, 1.1, 37.21], [5.46, 2.73, 36.45], [2.89, 15.24, 36.13], [9.13, 11.7, 35.38], [8.66, 14.04, 35.2], [6.56, 1.04, 35.01], [6.26, 13.83, 34.87], [4.21, 0.79, 34.84], [2.87, 13.46, 34.53], [9.07, 9.9, 33.75], [7.38, 12.13, 33.51], [9.14, 13.73, 32.8], [5.99, 0.63, 32.56], [5.79, 13.49, 32.1], [3.92, 0.25, 31.4], [3.33, 13.13, 32.18], [0.05, 0.04, 31.82], [9.07, 11.78, 31.39], [6.52, 12.07, 30.17], [9.11, 5.73, 43.34], [8.68, 8.08, 43.0], [1.87, 0.21, 43.04], [2.64, 2.47, 43.04], [3.17, 4.97, 42.76], [7.36, 2.2, 42.58], [0.86, 3.74, 41.87], [7.42, 6.01, 41.41], [9.15, 7.62, 40.72], [4.13, 15.11, 40.45], [2.03, 2.13, 40.38], [2.64, 4.6, 40.36], [7.83, 1.87, 40.04], [7.37, 4.2, 39.9], [9.09, 5.81, 39.1], [3.78, 2.91, 38.81], [5.5, 4.52, 38.06], [1.42, 1.73, 37.81], [2.05, 4.14, 37.63], [7.21, 1.48, 37.64], [7.83, 3.89, 37.46], [7.39, 6.23, 37.21], [9.09, 7.87, 36.45], [3.79, 4.96, 36.12], [1.9, 1.42, 35.36], [1.42, 3.78, 35.14], [2.03, 6.19, 34.97], [7.21, 3.54, 34.97], [7.83, 5.94, 34.8], [3.73, 3.12, 34.55], [4.58, 15.06, 33.7], [8.32, 1.82, 33.57], [1.83, 3.44, 32.64], [1.44, 5.84, 32.51], [6.59, 3.01, 32.41], [7.29, 5.54, 32.26], [4.21, 2.74, 32.21], [3.69, 5.09, 32.02], [1.89, 1.5, 31.32], [8.24, 3.79, 30.92]], "relaxed_positions_A": [[1.76, 0.18, 7.06], [1.97, 7.52, 8.1], [6.0, 2.66, 7.95], [6.0, 5.68, 8.87], [2.9, 4.56, 9.05], [0.72, 2.25, 9.37], [2.8, 0.01, 10.48], [6.89, 0.05, 10.43], [4.75, 2.5, 11.11], [7.29, 4.38, 11.42], [2.07, 5.74, 11.97], [1.8, 2.54, 12.6], [6.13, 7.22, 12.84], [5.88, 0.7, 13.67], [4.52, 4.55, 13.67], [7.49, 3.37, 14.5], [8.6, 6.39, 14.74], [3.4, 1.93, 15.34], [0.43, 0.62, 15.94], [3.4, 6.26, 16.17], [5.5, 3.85, 17.0], [1.42, 3.85, 17.0], [7.49, 6.26, 17.84], [4.52, 0.62, 18.07], [7.49, 1.93, 18.67], [4.52, 6.39, 19.27], [3.4, 3.37, 19.51], [8.6, 4.55, 20.34], [1.8, 0.7, 20.34], [2.04, 7.22, 21.17], [5.88, 2.54, 21.4], [6.13, 5.78, 22.01], [3.16, 4.47, 22.61], [0.68, 2.41, 22.84], [2.78, 0.0, 23.67], [6.86, 0.0, 23.67], [4.76, 2.41, 24.51], [7.22, 4.47, 24.67], [2.0, 5.76, 25.34], [1.8, 2.49, 25.96], [6.08, 7.19, 26.16], [5.86, 0.68, 26.96], [4.44, 4.57, 27.01], [7.42, 3.39, 27.65], [8.47, 6.31, 28.16], [3.4, 1.81, 28.69], [0.31, 0.83, 29.27], [3.13, 6.41, 29.4], [5.47, 3.98, 30.05], [7.21, 7.89, 7.06], [7.42, 15.23, 8.1], [3.28, 10.37, 7.95], [3.28, 13.38, 8.87], [8.34, 12.26, 9.05], [6.16, 9.95, 9.37], [8.24, 7.71, 10.48], [4.16, 7.75, 10.43], [2.03, 10.2, 11.11], [4.56, 12.08, 11.42], [7.52, 13.44, 11.97], [7.24, 10.24, 12.6], [3.4, 14.92, 12.84], [3.16, 8.4, 13.67], [9.96, 12.25, 13.67], [4.76, 11.07, 14.5], [5.88, 14.09, 14.74], [8.85, 9.63, 15.34], [5.88, 8.32, 15.94], [8.85, 13.96, 16.17], [2.78, 11.55, 17.0], [6.86, 11.55, 17.0], [4.76, 13.96, 17.84], [1.8, 8.32, 18.07], [4.76, 9.63, 18.67], [9.96, 14.09, 19.27], [8.85, 11.07, 19.51], [5.88, 12.25, 20.34], [7.24, 8.4, 20.34], [7.49, 14.92, 21.17], [3.16, 10.24, 21.4], [3.4, 13.48, 22.01], [8.6, 12.17, 22.61], [6.13, 10.11, 22.84], [8.23, 7.7, 23.67], [4.14, 7.7, 23.67], [2.04, 10.11, 24.51], [4.53, 12.16, 24.67], [7.51, 13.46, 25.35], [7.37, 10.2, 26.01], [3.44, 14.86, 26.22], [3.02, 8.4, 26.94], [9.94, 12.26, 27.12], [4.83, 10.96, 27.62], [5.89, 13.94, 28.15], [8.82, 9.61, 28.91], [5.87, 8.28, 29.18], [8.72, 14.21, 29.66], [3.12, 11.86, 29.95], [4.6, 10.81, 43.43], [4.16, 13.16, 43.09], [5.52, 5.29, 43.13], [6.29, 7.55, 43.13], [6.82, 10.05, 42.85], [2.84, 7.28, 42.66], [4.52, 8.82, 41.96], [2.91, 11.09, 41.5], [4.64, 12.7, 40.8], [5.06, 4.79, 40.54], [5.69, 7.21, 40.46], [6.29, 9.68, 40.45], [3.32, 6.95, 40.13], [2.86, 9.28, 39.99], [4.58, 10.89, 39.19], [7.43, 7.99, 38.9], [9.16, 9.6, 38.15], [5.08, 6.81, 37.9], [5.71, 9.22, 37.71], [2.7, 6.56, 37.72], [3.32, 8.97, 37.55], [2.88, 11.31, 37.29], [4.57, 12.95, 36.53], [7.43, 10.06, 36.17], [5.53, 6.58, 35.46], [5.06, 8.91, 35.23], [5.7, 11.3, 34.98], [2.64, 8.69, 35.0], [3.31, 11.1, 34.85], [7.4, 8.27, 34.52], [5.48, 4.76, 33.88], [3.8, 7.05, 33.58], [5.48, 8.69, 32.7], [5.1, 11.05, 32.52], [2.02, 8.22, 32.03], [2.76, 10.63, 32.43], [7.82, 8.01, 32.09], [7.25, 10.32, 31.66], [5.45, 6.71, 31.35], [3.81, 9.17, 30.79], [5.51, 0.54, 43.43], [5.07, 2.89, 43.09], [9.15, 10.43, 43.13], [9.93, 12.68, 43.13], [10.45, 15.19, 42.85], [6.47, 12.42, 42.66], [8.15, 13.96, 41.96], [3.82, 0.82, 41.5], [5.54, 2.43, 40.8], [8.69, 9.92, 40.54], [9.32, 12.35, 40.46], [9.92, 14.81, 40.45], [6.95, 12.09, 40.13], [6.49, 14.41, 39.99], [5.49, 0.62, 39.19], [2.89, 13.12, 38.9], [4.62, 14.74, 38.15], [8.71, 11.95, 37.9], [9.34, 14.36, 37.71], [6.33, 11.7, 37.72], [6.95, 14.1, 37.55], [3.78, 1.04, 37.29], [5.48, 2.68, 36.53], [2.91, 15.2, 36.25], [9.13, 11.68, 35.43], [8.67, 14.03, 35.24], [6.59, 1.0, 35.05], [6.27, 13.83, 34.95], [4.2, 0.79, 34.89], [2.92, 13.45, 34.61], [9.1, 9.9, 33.78], [7.39, 12.17, 33.52], [9.17, 13.73, 32.85], [5.99, 0.64, 32.59], [5.82, 13.57, 32.14], [3.96, 0.33, 31.37], [3.35, 13.17, 32.23], [0.07, 0.07, 31.88], [9.07, 11.79, 31.39], [6.53, 12.11, 30.17], [9.14, 5.68, 43.43], [8.7, 8.02, 43.09], [1.89, 0.16, 43.13], [2.66, 2.42, 43.13], [3.19, 4.92, 42.85], [7.38, 2.15, 42.66], [0.89, 3.69, 41.96], [7.45, 5.95, 41.5], [9.17, 7.57, 40.8], [4.15, 15.05, 40.54], [2.06, 2.08, 40.46], [2.66, 4.54, 40.45], [7.86, 1.82, 40.13], [7.4, 4.14, 39.99], [9.12, 5.76, 39.19], [3.8, 2.85, 38.9], [5.53, 4.47, 38.15], [1.45, 1.68, 37.9], [2.07, 4.09, 37.71], [7.23, 1.43, 37.72], [7.86, 3.84, 37.55], [7.42, 6.18, 37.29], [9.11, 7.81, 36.53], [3.8, 4.93, 36.22], [1.89, 1.4, 35.41], [1.45, 3.76, 35.2], [2.07, 6.16, 34.99], [7.23, 3.54, 35.06], [7.86, 5.94, 34.85], [3.77, 3.11, 34.62], [4.6, 15.07, 33.73], [8.33, 1.85, 33.6], [1.83, 3.49, 32.65], [1.47, 5.89, 32.51], [6.59, 3.05, 32.46], [7.29, 5.6, 32.35], [4.21, 2.77, 32.26], [3.72, 5.14, 32.09], [1.89, 1.54, 31.3], [8.23, 3.86, 30.95]], "largest_force_eV_per_A": 0.023}, "notes_on_the_results": {"warnings": ["Th₃Sb₄'s bare levels, and so the dipole, are those of its partly filled plane, and may be far from a real surface's. So may the line-up, where the crystals hardly bond.", "The Fermi level has reached r²SCAN's own conduction band, whose carriers hold it back, so the barriers are less sure. The edges are read just behind the relaxed atoms.", "A negative barrier's size isn't reliable, since the edges were corrected after the charge had settled, and the k-mesh misses the band's extremum. It means that there is little or no barrier, and that the other is about the gap.", "The joined cell has rearranged, moving an atom of Pd in PdSi by 2.3 Å, and another search could end elsewhere."]}, "run_times": ["structure search with the learned potential PET-MAD and D3 (218 atoms): 389 s on 16 vCPUs (Intel Xeon).", "r²SCAN+rVV10 potentials and edges of a bulk crystal in our DFT code (14 atoms): 9 s on 16 vCPUs (AMD EPYC).", "HSE06 band edges of a bulk crystal in our DFT code (14 atoms): 110 s on 16 vCPUs (Intel Xeon).", "r²SCAN+rVV10 relaxation of a slab in our DFT code, 7 runs (98 to 218 atoms): 108 to 1,165 s each on 16 vCPUs (AMD EPYC, Intel Xeon).", "r²SCAN+rVV10 single point of a slab in our DFT code, 3 runs (218 atoms): 303 to 507 s each on 60 vCPUs (AMD EPYC, Intel Xeon).", "r²SCAN+rVV10 single point of a slab in our DFT code, 4 runs (98 to 120 atoms): 102 to 261 s each on 16 vCPUs (AMD EPYC, Intel Xeon).", "r²SCAN+rVV10 single point of a slab in our DFT code, with no result as it stopped with an error, 6 runs: 572 to 919 s each on 16 vCPUs (AMD EPYC, Intel Xeon)."]}